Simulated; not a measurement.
{"formula": "Rb2PoSe4", "space_group": "C2/m", "property": "Bader charges", "method": {"name": "r²SCAN+rVV10, with Bader's analysis of the density", "program": "our DFT code", "known_error": "In our tests on over 100 crystals, our DFT code's and VASP's mean charges of an element differed by 0.01 e in the median, and by about 0.3 e at most, in perchlorates, where our DFT code's match a calculation with all the electrons."}, "notes": ["A Bader charge is not an oxidation state: in a salt it's usually smaller, and in an alloy it also counts how the atoms share the space.", "Our own script averages the atoms' charges, and gives any maximum of the density on a bond between two like atoms of a non-metal or metalloid to those atoms.", "The values leave out spin–orbit coupling.", "The remaining notes are on the crystal's structure and ground state.", "Nearly all the compounds of Po from which the hull is built are copies of like elements' compounds, so a missing competing phase is likelier than usual."], "caution": "The crystal's structure or ground state is in some doubt; see the notes after the results.", "values": {"mean_charges_e": {"Rb": 0.8, "Po": 0.49, "Se": -0.52}, "mean_basin_volumes_Å3": {"Rb": 27.4, "Po": 36.7, "Se": 34.0}}, "structure": {"cell": {"a": 11.004, "b": 8.615, "c": 5.332, "beta": 115.89}, "sites": [["Rb", "4i", 0.3257, 0, 0.6759], ["Po", "2a", 0, 0, 0], ["Se", "8j", 0.0859, 0.2413, 0.7344]], "relaxed_in": "r²SCAN+rVV10", "starting_structure": "a guess, made by putting other elements into another crystal's structure, with its cell estimated from like compounds, by learned potentials and a fit to DFT's volumes"}, "ground_state": {"method": "r²SCAN+rVV10", "program": "our DFT code", "energy_above_hull_meV_per_atom": 0, "magnetic_order": "none"}, "notes_on_the_results": {"notes": ["The remaining notes are on the crystal's structure and ground state.", "Spin–orbit coupling narrows the gap in r²SCAN+rVV10 little, if at all. In our tests on such compounds of Pb, Bi or Po, that gap was typically 20 to 30% narrower than HSE06's, which may itself be too wide."]}, "run_times": {"this_property": ["Our DFT code, r²SCAN+rVV10 single point with Bader charges (7 atoms, 180 k-points): 42 s on 4 vCPUs (Intel Xeon)."]}}